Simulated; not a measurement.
{"formula": "Ba2YAlO5", "space_group": "P2_1/c", "property": "Bader charges", "method": {"name": "r²SCAN, with Bader's analysis of the density", "program": "our DFT code", "known_error": "In our tests on over 100 crystals, our DFT code's and VASP's mean charges of an element differed by 0.01 e in the median, and by about 0.3 e at most, in perchlorates, where our DFT code's match a calculation with all the electrons."}, "notes": ["Sites are numbered by element in the order of the structure's list, and are given only where an element's atoms differ by 0.05 e or more.", "A Bader charge is not an oxidation state: in a salt it's usually smaller, and in an alloy it also counts how the atoms share the space.", "Our own script averages the atoms' charges, and gives any maximum of the density on a bond between two like atoms of a non-metal or metalloid to those atoms.", "The remaining notes are on the crystal's structure and ground state.", "The gap in r²SCAN is typically 20 to 30% too narrow, by our tests."], "structure": {"cell": {"a": 7.654, "b": 6.026, "c": 14.532, "beta": 120.25}, "sites": [["Ba", "4e", 0.1195, 0.2461, 0.1231], ["Ba", "4e", 0.3658, 0.7443, 0.3496], ["Y", "4e", 0.1397, 0.2494, 0.874], ["Al", "4e", 0.3365, 0.74, 0.082], ["O", "4e", 0.0185, 0.534, 0.7669], ["O", "4e", 0.172, 0.739, 0.6341], ["O", "4e", 0.2595, 0.5442, 0.4858], ["O", "4e", 0.2823, 0.0202, 0.516], ["O", "4e", 0.4008, 0.2398, 0.8292]], "relaxed_in": "r²SCAN", "starting_structure": "a guess, made by putting other elements into another crystal's structure, and relaxing or resizing it with learned potentials"}, "values": {"mean_charges_e": {"Ba": 1.55, "Y": 2.2, "Al": 2.54, "O": -1.57}, "charges_of_unlike_sites_e": {"O1": -1.44, "O2": -1.6, "O3": -1.59, "O4": -1.6, "O5": -1.61}, "mean_basin_volumes_Å3": {"Ba": 24.0, "Y": 12.2, "Al": 3.6, "O": 16.2}}, "ground_state": {"method": "r²SCAN", "program": "our DFT code", "energy_above_hull_meV_per_atom": 0, "magnetic_order": "none"}, "run_times": {"this_property": ["Our DFT code, r²SCAN single point with Bader charges (36 atoms, 80 k-points): 27 s on 16 vCPUs (AMD EPYC)."]}}